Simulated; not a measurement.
{"material": "Fm-3m NbN(100) on F-43m BN(100)", "family": "metals on semiconductors and insulators", "design": {"substrate": "BN F-43m", "film": "NbN", "fit": 1}, "method": "One abrupt interface between two stoichiometric slabs in vacuum, at 0 K, with the film strained to the substrate. Indices are on the axes of each space group's standard setting. Each crystal was relaxed beforehand in r²SCAN+rVV10 in VASP. The learned potential PET-MAD ranked its faces and endings, and with D3 chose the arrangement, and but for magnetic metals and some other magnets set the film's thinning and inner displacements and each slab's far face, which DFT holds as they are. r²SCAN+rVV10 in our DFT code (PAW, 480 eV, dipole correction) relaxed up to 6 Å on each side of the interface, and the same atoms of each slab alone, for up to three pairs of endings. The values are those of the pair with the highest work of separation less the cost of its two cuts, which is the potential's less what the bare slabs gain in DFT. Band edges are those of the unstrained bulk crystals in HSE06, plus any spin–orbit shift from r²SCAN in VASP, lined up by the atoms' potentials in each slab's middle, and followed to the interface along any field there.", "check_against_measurements": {"summary": "The barriers were compared with published measurements on 249 pairs, whatever face was measured and with a pair's two barriers related by its measured gap, and were 0.45 eV off for electrons and 0.53 for holes (root mean square), with the largest misses on wide gaps. Their differences between two substrates under one metal beat predicting none, though for electrons only narrowly without the gaps of over 5 eV, but those between two metals on one substrate didn't: they were 0.44 eV off against 0.38, though 70% of those measured at 0.2 eV or more had the right sign. The works were compared with those of 62 pairs, mostly from liquid drops on ceramics or glass and then raised by 28% (the median by which the solid metals' calculated surface energies exceed their liquids' measured surface tensions), and were 0.76 J/m² too high on average, most of all on nitrides, SiC and diamond, and their differences were worse than predicting none (1.04 against 0.54 J/m²). The dipole is unchecked. Where two metals' barriers were calculated to differ by 0.65 eV or more, the measured difference was typically a third of that, so a ranking of metals is the calculation's, and may not hold in real contacts. The 25 electron barriers that were calculated at 0.6 eV or less, with 1.5 eV or more for holes, were 0.5 eV too low on average. About a fifth of the library was added after this comparison: most of its magnets, ordered alloys and semimetals, every crystal of over 24 atoms, and those with Pr, Nd or a noble gas. Eleven electron barriers with those metals, seven of them Cr's, were then 0.77 eV off, or 0.43 without Cr on BN, which was 2.2 eV too low. Three more were stopped unfinished.", "properties": {"electron barrier": {"bar": "missed, with an error in a change of substrate of 0.63 eV, against a bar of 0.40 and 1.31 for predicting no change", "least_change_taken_as_resolved": "0.65 eV"}, "hole barrier": {"bar": "missed, with an error in a change of substrate of 0.80 eV, against a bar of 0.40 and 1.71 for predicting no change", "least_change_taken_as_resolved": "0.8 eV"}}, "failed": {"a barrier's change between two metals on one substrate": "an error of 0.44 eV, against a bar of 0.40 and 0.38 for predicting no change", "work of separation": "an error in a change of 1.04 J/m², against a bar of 0.45 and 0.54 for predicting no change"}}, "known_limit": "Against measurements of liquid metals on crystals with a gap, this method's works of separation did worse than predicting no change. They are those of ideal, clean faces, and can be many times the measured ones, above all on diamond, SiC and nitrides. Our DFT code often warns that a k-mesh, which is shifted off Γ, lacks the crystal's symmetry. For 107 bulk crystals with that warning, the HSE06 gaps were within 0.1 eV of VASP's. Its effect on the slabs is untested.", "warnings": ["Nothing tests how far the two crystals would react in time, or whether this interface could be grown. Other faces, endings or oxygen contents can give very different values."], "caution": "Some of these results are doubtful; see the notes after them.", "substrate": {"formula": "BN", "space_group": "F-43m", "lattice_lengths_A": [3.611, 3.611, 3.611], "face": "(100)", "cells_in_the_ending": 2, "outer_planes_before_relaxing": "B, N₂ at 0.9 Å, B₂ at 1.8 Å, N₂ at 2.7 Å", "on_the_relaxed_bare_face": "each element's outermost atom lies at a depth of 0.0 Å for B and 0.4 Å for N", "hse06_gap_eV": 5.79, "r2scan_rvv10_gap_without_spin_orbit_coupling_eV": 4.96, "spin_orbit_coupling_included": false, "bare_ionisation_energy_eV": 6.33, "bare_electron_affinity_eV": 0.54}, "film": {"formula": "NbN", "space_group": "Fm-3m", "lattice_lengths_A": [4.404, 4.404, 4.404], "face": "(100)", "cells_in_the_ending": 1, "outer_planes_before_relaxing": "NbN, NbN at 2.2 Å", "on_the_relaxed_bare_face": "each element's outermost atom lies at a depth of 0.0 Å for N and 0.3 Å for Nb", "note": "The lattice lengths are the unstrained crystal's, and the bare levels the strained film's.", "bare_work_function_eV": 2.84}, "fit": "5 cells of NbN(100) on 8 of BN(100), with [031] along [001], in 52.1 Å² and 188 atoms; the film is strained by +3.7% and +3.7% in the plane and −1.1% along its normal", "values": {"electron_barrier_eV": 4.04, "hole_barrier_eV": 1.75, "work_of_separation_J_per_m2": 2.81, "shortest_distance_across_A": 1.48, "interface_dipole_eV": -1.74}, "standard_errors": {}, "definitions": {"electron_barrier_eV": "The substrate's conduction edge less the Fermi level.", "hole_barrier_eV": "The Fermi level less the substrate's valence edge.", "work_of_separation_J_per_m2": "The energy to part the interface into two relaxed slabs, with the film still strained.", "shortest_distance_across_A": "The shortest distance between an atom of the substrate and one of the film.", "interface_dipole_eV": "How far joining raises the film's levels against the substrate's, from where a common vacuum level puts them."}, "search": ["the learned potential PET-MAD, with D3's dispersion, relaxed 32 placings of 2 pairs of endings, and has a work of separation of 2.84 J/m² for this one", "BN(100) is made neutral by a partly filled outer plane, and ends, before relaxing and in 2 cells of its face, in B, N₂ at 0.9 Å, B₂ at 1.8 Å, N₂ at 2.7 Å", "NbN ends, before relaxing and in one cell of its face, in NbN, NbN at 2.2 Å"], "other_endings": ["in the same DFT with BN ending in N, B₂ at 0.9 Å, N₂ at 1.8 Å, B₂ at 2.7 Å, which ranks 0.36 J/m² behind: electron barrier 2.29 eV, hole barrier 3.50 eV, dipole −3.88 eV and work of separation 2.47 J/m², with a bare ionisation energy of 10.21 eV for BN and Nb–N nearest across (its joined cell's furthest atom, of B, moved 0.44 Å; less sure, for states deep in a bare slab's gap)"], "bonding": "shortest distance across 1.48 Å (N–B, the film's atom first); contacts within 1.17 times their covalent radii and 0.7 Å of both atoms' shortest: N–B 5.8 per nm² at 1.48–1.50 Å, Nb–B 7.7 per nm² at 2.11–2.78 Å, Nb–N 13.4 per nm² at 2.16–2.39 Å", "structure": {"cell_A": [[5.106, 5.106, 0.0], [-5.106, 5.106, 0.0], [0.0, 0.0, 40.32]], "symbols": "B N N B B N N B B N N B B N N B B N N B B N N B B N N B B N N B B N N B B N N B B N N B B N N B B N N B B N N B B N N B B N N B B N N B B N N B B N N B B N N B B N N B B N N B B N N B B N N B B N N B B N N B B N N B B N N B B N N B B N N B B N N B B N N B Nb N Nb N Nb N Nb N Nb N Nb N Nb N Nb N Nb N Nb N Nb N Nb N Nb N Nb N Nb N Nb N Nb N Nb N Nb N Nb N Nb N Nb N Nb N Nb N Nb N Nb N Nb N Nb N Nb N Nb N", "substrate_atoms": 128, "positions_from_the_learned_potential_A": [[5.1, 5.11, 7.11], [-0.0, 3.84, 7.49], [-0.0, 1.27, 7.5], [-1.28, 3.83, 8.4], [-1.28, 1.28, 8.4], [-1.26, 2.55, 9.31], [1.26, 2.55, 9.31], [-5.11, 5.11, 10.21], [0.0, 2.55, 10.21], [0.0, 3.83, 11.1], [0.0, 1.28, 11.1], [-1.28, 3.83, 12.01], [-1.28, 1.28, 12.01], [-1.28, 2.55, 12.91], [1.28, 2.55, 12.91], [0.0, 0.0, 13.81], [-0.0, 2.55, 13.81], [-0.0, 3.83, 14.71], [0.0, 1.28, 14.71], [1.28, 1.28, 15.62], [-1.28, 1.28, 15.62], [-1.28, 2.55, 16.52], [1.28, 2.55, 16.52], [5.1, 5.11, 17.4], [0.0, 2.56, 17.41], [0.02, 3.84, 18.33], [-0.01, 1.28, 18.28], [1.24, 1.3, 19.18], [-1.27, 1.28, 19.21], [-1.35, 2.56, 20.08], [1.13, 2.51, 20.16], [-0.17, 2.73, 20.85], [2.55, 7.66, 7.11], [-2.55, 6.39, 7.49], [-2.55, 3.82, 7.5], [1.28, 1.28, 8.4], [-3.83, 3.83, 8.4], [-3.82, 5.11, 9.31], [-1.29, 5.11, 9.31], [-2.55, 2.55, 10.21], [-2.55, 5.11, 10.21], [-2.55, 6.38, 11.1], [-2.55, 3.83, 11.1], [1.28, 1.28, 12.01], [-3.83, 3.83, 12.01], [-3.83, 5.11, 12.91], [-1.28, 5.11, 12.91], [-2.55, 2.55, 13.81], [-2.55, 5.11, 13.81], [-2.55, 6.38, 14.71], [-2.55, 3.83, 14.71], [-1.28, 3.83, 15.62], [-3.83, 3.83, 15.62], [-3.83, 5.11, 16.52], [-1.28, 5.11, 16.52], [2.55, 7.66, 17.41], [-2.56, 5.12, 17.42], [-2.56, 6.42, 18.31], [-2.56, 3.83, 18.3], [-1.28, 3.85, 19.2], [1.24, 8.93, 19.19], [-3.82, 5.13, 20.01], [-1.3, 5.12, 20.09], [-2.59, 4.95, 20.7], [2.55, 2.55, 7.11], [2.55, 6.39, 7.49], [2.55, 3.82, 7.5], [1.28, 6.38, 8.4], [1.28, 3.83, 8.4], [1.29, 5.11, 9.31], [3.82, 5.11, 9.31], [-2.55, 7.66, 10.21], [2.55, 5.11, 10.21], [2.55, 6.38, 11.1], [2.55, 3.83, 11.1], [1.28, 6.38, 12.01], [1.28, 3.83, 12.01], [1.28, 5.11, 12.91], [3.83, 5.11, 12.91], [2.55, 2.55, 13.81], [2.55, 5.11, 13.81], [2.55, 6.38, 14.71], [2.55, 3.83, 14.71], [3.83, 3.83, 15.62], [1.28, 3.83, 15.62], [1.28, 5.11, 16.52], [3.83, 5.11, 16.52], [2.56, 2.56, 17.42], [2.55, 5.09, 17.43], [2.55, 6.37, 18.32], [2.56, 3.81, 18.33], [-1.23, 8.92, 19.21], [1.31, 3.82, 19.29], [1.4, 5.09, 20.19], [3.9, 5.07, 20.07], [2.73, 5.19, 20.86], [-0.0, 5.11, 7.11], [-0.0, 8.95, 7.49], [-0.0, 6.38, 7.5], [3.83, 3.83, 8.4], [-1.28, 6.38, 8.4], [-1.26, 7.66, 9.31], [1.26, 7.66, 9.31], [0.0, 5.11, 10.21], [0.0, 7.66, 10.21], [0.0, 8.94, 11.1], [-0.0, 6.38, 11.1], [3.83, 3.83, 12.01], [-1.28, 6.38, 12.01], [-1.28, 7.66, 12.91], [1.28, 7.66, 12.91], [0.0, 5.11, 13.81], [-0.0, 7.66, 13.81], [-0.0, 8.94, 14.71], [-0.0, 6.38, 14.71], [1.28, 6.38, 15.62], [-1.28, 6.38, 15.62], [-1.28, 7.66, 16.52], [1.28, 7.66, 16.52], [0.01, 5.11, 17.43], [0.0, 7.65, 17.41], [0.0, 8.93, 18.28], [0.01, 6.38, 18.34], [1.3, 6.36, 19.25], [-1.29, 6.39, 19.25], [-1.2, 7.69, 20.16], [1.27, 7.68, 20.12], [0.06, 7.42, 20.85], [-0.8, 3.36, 32.95], [-1.82, 5.41, 33.21], [-1.81, 5.41, 31.04], [-0.79, 3.37, 30.9], [-0.8, 3.35, 28.76], [-1.82, 5.4, 28.76], [-1.99, 5.54, 26.64], [-0.76, 3.39, 26.61], [-0.68, 3.38, 24.36], [-1.68, 5.43, 24.58], [-1.54, 5.46, 22.48], [-0.42, 3.24, 22.19], [2.26, 2.34, 32.95], [1.25, 4.38, 33.21], [1.25, 4.39, 31.04], [2.27, 2.35, 30.9], [2.26, 2.33, 28.76], [1.24, 4.38, 28.76], [1.34, 4.68, 26.61], [2.3, 2.57, 26.7], [-2.89, 7.31, 24.6], [1.26, 4.31, 24.51], [1.06, 4.78, 22.43], [-2.64, 7.34, 22.58], [3.28, 5.4, 32.95], [2.27, 7.45, 33.21], [2.27, 7.46, 31.04], [3.29, 5.41, 30.9], [3.28, 5.4, 28.76], [2.26, 7.44, 28.76], [2.21, 7.36, 26.51], [3.42, 5.58, 26.57], [3.13, 5.54, 24.36], [2.34, 7.64, 24.27], [-2.69, 2.85, 21.98], [2.96, 5.79, 22.2], [-3.86, 4.38, 32.95], [0.23, 1.32, 33.21], [0.23, 1.33, 31.04], [-3.85, 4.39, 30.9], [-3.87, 4.38, 28.76], [0.22, 1.31, 28.76], [0.4, 1.29, 26.55], [-3.79, 4.3, 26.56], [-3.78, 4.56, 24.37], [0.15, 1.34, 24.3], [0.98, 1.02, 21.92], [0.77, 9.27, 22.42], [0.22, 6.43, 32.95], [-0.8, 8.47, 33.21], [-0.79, 8.48, 31.04], [0.23, 6.44, 30.9], [0.22, 6.42, 28.76], [-0.8, 8.46, 28.76], [-0.78, 8.74, 26.62], [0.08, 6.58, 26.63], [0.4, 6.53, 24.48], [-0.89, 8.55, 24.47], [-1.22, 8.78, 22.24], [0.18, 6.74, 22.16]], "relaxed_positions_A": [[5.1, 5.11, 7.11], [-0.0, 3.84, 7.49], [-0.0, 1.27, 7.5], [-1.28, 3.83, 8.4], [-1.28, 1.28, 8.4], [-1.26, 2.55, 9.31], [1.26, 2.55, 9.31], [-5.11, 5.11, 10.21], [0.0, 2.55, 10.21], [0.0, 3.83, 11.1], [0.0, 1.28, 11.1], [-1.28, 3.83, 12.01], [-1.28, 1.28, 12.01], [-1.28, 2.55, 12.91], [1.28, 2.55, 12.91], [0.0, 0.0, 13.81], [0.0, 2.55, 13.81], [0.0, 3.83, 14.71], [0.0, 1.28, 14.71], [1.28, 1.28, 15.62], [-1.28, 1.28, 15.62], [-1.28, 2.55, 16.52], [1.28, 2.55, 16.52], [5.1, 5.11, 17.41], [0.0, 2.56, 17.41], [0.01, 3.84, 18.34], [-0.01, 1.28, 18.29], [1.24, 1.29, 19.2], [-1.27, 1.28, 19.19], [-1.37, 2.56, 20.08], [1.11, 2.49, 20.2], [-0.19, 2.75, 20.83], [2.55, 7.66, 7.11], [-2.55, 6.39, 7.49], [-2.55, 3.82, 7.5], [1.28, 1.28, 8.4], [-3.83, 3.83, 8.4], [-3.82, 5.11, 9.31], [-1.29, 5.11, 9.31], [-2.55, 2.55, 10.21], [-2.55, 5.11, 10.21], [-2.55, 6.38, 11.1], [-2.55, 3.83, 11.1], [1.28, 1.28, 12.01], [-3.83, 3.83, 12.01], [-3.83, 5.11, 12.91], [-1.28, 5.11, 12.91], [-2.55, 2.55, 13.81], [-2.55, 5.11, 13.81], [-2.55, 6.38, 14.71], [-2.55, 3.83, 14.71], [-1.28, 3.83, 15.62], [-3.83, 3.83, 15.62], [-3.83, 5.11, 16.52], [-1.28, 5.11, 16.52], [2.55, 7.65, 17.41], [-2.56, 5.11, 17.42], [-2.56, 6.42, 18.33], [-2.56, 3.82, 18.3], [-1.3, 3.85, 19.2], [1.24, 8.91, 19.2], [-3.82, 5.11, 20.02], [-1.31, 5.13, 20.12], [-2.6, 4.92, 20.7], [2.55, 2.55, 7.11], [2.55, 6.39, 7.49], [2.55, 3.82, 7.5], [1.28, 6.38, 8.4], [1.28, 3.83, 8.4], [1.29, 5.11, 9.31], [3.82, 5.11, 9.31], [-2.55, 7.66, 10.21], [2.55, 5.11, 10.21], [2.55, 6.38, 11.1], [2.55, 3.83, 11.1], [1.28, 6.38, 12.01], [1.28, 3.83, 12.01], [1.28, 5.11, 12.91], [3.83, 5.11, 12.91], [2.55, 2.55, 13.81], [2.55, 5.11, 13.81], [2.55, 6.38, 14.71], [2.55, 3.83, 14.71], [3.83, 3.83, 15.62], [1.28, 3.83, 15.62], [1.28, 5.11, 16.52], [3.83, 5.11, 16.52], [2.56, 2.56, 17.43], [2.55, 5.09, 17.43], [2.55, 6.37, 18.31], [2.56, 3.8, 18.36], [-1.22, 8.93, 19.24], [1.31, 3.81, 19.3], [1.42, 5.06, 20.21], [3.92, 5.11, 20.06], [2.75, 5.23, 20.83], [-0.0, 5.11, 7.11], [-0.0, 8.95, 7.49], [-0.0, 6.38, 7.5], [3.83, 3.83, 8.4], [-1.28, 6.38, 8.4], [-1.26, 7.66, 9.31], [1.26, 7.66, 9.31], [0.0, 5.11, 10.21], [0.0, 7.66, 10.21], [0.0, 8.94, 11.1], [0.0, 6.38, 11.1], [3.83, 3.83, 12.01], [-1.28, 6.38, 12.01], [-1.28, 7.66, 12.91], [1.28, 7.66, 12.91], [0.0, 5.11, 13.81], [0.0, 7.66, 13.81], [0.0, 8.94, 14.71], [0.0, 6.38, 14.71], [1.28, 6.38, 15.62], [-1.28, 6.38, 15.62], [-1.28, 7.66, 16.52], [1.28, 7.66, 16.52], [0.0, 5.1, 17.43], [0.0, 7.65, 17.42], [0.0, 8.93, 18.29], [0.01, 6.37, 18.35], [1.31, 6.34, 19.25], [-1.29, 6.39, 19.27], [-1.19, 7.7, 20.21], [1.27, 7.64, 20.13], [0.07, 7.34, 20.86], [-0.81, 3.4, 32.97], [-1.82, 5.44, 33.23], [-1.82, 5.45, 31.06], [-0.8, 3.4, 30.92], [-0.81, 3.39, 28.78], [-1.83, 5.43, 28.78], [-2.06, 5.54, 26.68], [-0.82, 3.39, 26.66], [-0.73, 3.3, 24.41], [-1.68, 5.41, 24.59], [-1.52, 5.38, 22.45], [-0.48, 3.14, 22.22], [2.26, 2.37, 32.97], [1.24, 4.42, 33.23], [1.24, 4.42, 31.06], [2.27, 2.38, 30.92], [2.25, 2.37, 28.78], [1.23, 4.41, 28.78], [1.31, 4.69, 26.63], [2.31, 2.58, 26.71], [-2.92, 7.26, 24.63], [1.23, 4.26, 24.58], [1.14, 4.59, 22.46], [-2.73, 7.34, 22.59], [3.28, 5.44, 32.97], [2.26, 7.48, 33.23], [2.26, 7.49, 31.06], [3.29, 5.45, 30.92], [3.27, 5.43, 28.78], [2.25, 7.47, 28.78], [2.18, 7.28, 26.62], [3.43, 5.49, 26.55], [3.19, 5.41, 24.32], [2.34, 7.53, 24.34], [-2.69, 2.73, 21.97], [2.96, 5.71, 22.22], [-3.87, 4.42, 32.97], [0.22, 1.35, 33.23], [0.22, 1.36, 31.06], [-3.86, 4.43, 30.92], [-3.88, 4.41, 28.78], [0.21, 1.34, 28.78], [0.42, 1.34, 26.6], [-3.82, 4.3, 26.5], [-3.65, 4.46, 24.29], [0.15, 1.22, 24.28], [0.9, 0.93, 21.93], [0.74, 9.19, 22.42], [0.21, 6.46, 32.97], [-0.8, 8.5, 33.23], [-0.8, 8.51, 31.06], [0.22, 6.47, 30.92], [0.21, 6.45, 28.78], [-0.81, 8.49, 28.78], [-0.71, 8.72, 26.66], [0.04, 6.51, 26.63], [0.4, 6.47, 24.5], [-0.91, 8.44, 24.5], [-1.25, 8.67, 22.39], [0.19, 6.67, 22.2]], "largest_force_eV_per_A": 0.145}, "notes_on_the_results": {"warnings": ["BN's bare levels, and so the dipole, are those of its partly filled plane, and may be far from a real surface's. So may the line-up, where the crystals hardly bond."]}, "run_times": ["structure search with the learned potential PET-MAD and D3 (188 atoms): 627 s on 16 vCPUs (AMD EPYC).", "r²SCAN+rVV10 potentials and edges of a bulk crystal in our DFT code (2 atoms): 5 s on 16 vCPUs (AMD EPYC).", "HSE06 band edges of a bulk crystal in our DFT code (2 atoms): 6 s on 16 vCPUs (AMD EPYC).", "r²SCAN+rVV10 relaxation of a slab in our DFT code, 7 runs (60 to 188 atoms): 73 to 747 s each on 16 vCPUs (AMD EPYC).", "r²SCAN+rVV10 single point of a slab in our DFT code, 5 runs (60 to 188 atoms): 48 to 441 s each on 16 vCPUs (AMD EPYC, Intel Xeon)."]}